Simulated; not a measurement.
{"material": "amorphous Si₅₀Mg₂₈Sc₂₂ oxynitride with 17% N", "family": "silicate, aluminate and oxynitride glasses", "design": {"Al": 0, "Mg": 28, "Sr": 0, "La": 0, "Y": 0, "Sc": 22, "Ta": 0, "Ti": 0, "nitrogen": 17}, "nominal_atomic_percent": {"Si": 20.13, "Mg": 11.27, "Sc": 8.86, "O": 49.58, "N": 10.16}, "method": "One small cell of this glass, which a learned potential quenched from the melt. r²SCAN in the DFT code relaxed the atoms without spin, in a cell whose volume the potential had set, and HSE06 was run on the result. A gap lies between a cell's highest filled and lowest empty levels at Γ, so tail and defect states count. The formation energy is from the elements' crystals and O₂ and N₂ molecules, with no correction. The quench is many orders of magnitude faster than any real melt's, and the glass has no hydrogen or pores, so a deposited film may be denser or lighter. This composition may crystallise, unmix or lose nitrogen when it is really melted.", "check_against_measurements": "None of these values has been checked against measurements.", "atoms_in_the_cell": {"Mg": 9, "N": 8, "O": 38, "Sc": 6, "Si": 16}, "shows_crystalline_order": false, "formation_energy_ev_per_atom": -2.703, "r2scan_gap_ev": 2.606, "hse06_gap_ev": 3.81, "relaxation": {"converged": true, "steps": 8, "energy_change_ev": -0.134, "largest_force_left_ev_per_angstrom": 0.046}, "structure_from_the_learned_potential": {"cubic_cell_side_angstrom": 9.853, "positions_angstrom": {"Mg": [[5.688, 5.79, 6.269], [2.545, 5.565, 6.192], [4.514, 4.639, 3.846], [9.621, 5.973, 6.15], [1.712, 8.37, 2.101], [8.023, 3.395, 4.295], [2.748, 1.856, 8.869], [0.643, 2.21, 6.236], [2.504, 4.217, 1.42]], "N": [[3.943, 9.118, 5.24], [7.52, 5.568, 0.233], [9.731, 7.881, 7.486], [8.289, 8.31, 9.848], [5.043, 0.944, 2.649], [2.559, 4.532, 3.387], [5.63, 7.766, 0.661], [0.675, 9.829, 5.451]], "O": [[1.295, 7.068, 5.466], [7.707, 6.786, 2.401], [1.667, 5.487, 8.084], [2.544, 0.263, 2.643], [4.315, 5.244, 0.959], [4.447, 4.169, 5.871], [3.613, 7.556, 2.416], [1.002, 9.272, 0.209], [7.952, 5.918, 5.045], [7.694, 1.59, 3.289], [0.679, 4.23, 0.358], [6.57, 2.597, 1.032], [0.843, 6.768, 1.189], [3.251, 7.395, 9.66], [5.62, 6.478, 4.145], [6.339, 4.738, 7.856], [8.735, 1.055, 0.587], [7.306, 7.024, 7.73], [3.124, 1.865, 6.357], [7.495, 2.28, 8.454], [7.696, 9.759, 7.327], [8.43, 2.093, 5.917], [9.063, 4.846, 7.914], [4.078, 6.76, 6.655], [1.091, 2.783, 8.104], [0.894, 4.352, 5.652], [3.156, 2.41, 0.98], [2.328, 8.618, 7.37], [6.107, 3.536, 3.441], [3.794, 0.141, 0.253], [7.202, 8.541, 4.241], [1.115, 2.264, 4.263], [9.572, 4.251, 3.275], [4.859, 8.941, 7.932], [6.277, 0.334, 9.68], [9.559, 9.187, 2.448], [4.342, 2.974, 8.331], [5.855, 1.865, 6.449]], "Sc": [[4.939, 8.675, 3.631], [5.526, 4.063, 9.612], [1.369, 7.442, 9.1], [2.498, 0.715, 4.698], [9.389, 5.4, 1.6], [8.813, 0.112, 4.154]], "Si": [[7.636, 5.526, 8.41], [7.357, 1.506, 6.992], [1.005, 8.43, 6.325], [7.321, 1.511, 0.014], [1.187, 3.897, 4.061], [8.251, 8.368, 8.055], [3.634, 1.015, 1.691], [9.37, 9.412, 0.838], [4.154, 6.896, 1.024], [0.69, 4.282, 8.577], [7.205, 6.914, 4.0], [3.871, 8.365, 6.744], [7.235, 7.166, 0.801], [4.461, 2.738, 6.688], [6.263, 2.1, 2.683], [5.07, 9.122, 9.514]]}}, "structure_relaxed_by_dft": {"cubic_cell_side_angstrom": 9.853, "positions_angstrom": {"Mg": [[5.683, 5.796, 6.263], [2.537, 5.555, 6.153], [4.503, 4.666, 3.822], [9.619, 5.962, 6.117], [1.721, 8.332, 2.088], [8.023, 3.442, 4.301], [2.723, 1.861, 8.866], [0.587, 2.259, 6.232], [2.513, 4.181, 1.432]], "N": [[3.94, 9.13, 5.249], [7.528, 5.58, 0.226], [9.729, 7.885, 7.475], [8.293, 8.31, 9.851], [5.047, 0.972, 2.661], [2.56, 4.492, 3.391], [5.629, 7.753, 0.678], [0.678, 9.82, 5.436]], "O": [[1.289, 7.053, 5.462], [7.73, 6.789, 2.402], [1.67, 5.481, 8.068], [2.589, 0.207, 2.663], [4.351, 5.211, 0.957], [4.464, 4.175, 5.86], [3.601, 7.487, 2.415], [1.005, 9.277, 0.192], [7.928, 5.853, 5.021], [7.698, 1.608, 3.322], [0.675, 4.227, 0.345], [6.583, 2.603, 1.045], [0.828, 6.766, 1.163], [3.258, 7.35, 9.66], [5.622, 6.532, 4.143], [6.346, 4.76, 7.854], [8.742, 1.047, 0.584], [7.303, 7.044, 7.711], [3.12, 1.896, 6.378], [7.449, 2.302, 8.492], [7.698, 9.796, 7.357], [8.399, 2.156, 5.964], [9.058, 4.875, 7.905], [4.074, 6.757, 6.637], [1.064, 2.785, 8.093], [0.875, 4.34, 5.635], [3.112, 2.371, 0.973], [2.33, 8.601, 7.359], [6.113, 3.558, 3.446], [3.807, 0.12, 0.269], [7.306, 8.517, 4.285], [1.052, 2.249, 4.252], [9.569, 4.27, 3.264], [4.864, 8.923, 7.942], [6.284, 0.316, 9.688], [9.572, 9.162, 2.427], [4.343, 3.016, 8.35], [5.84, 1.876, 6.466]], "Sc": [[4.892, 8.678, 3.638], [5.556, 4.056, 9.61], [1.387, 7.44, 9.084], [2.487, 0.749, 4.696], [9.41, 5.39, 1.589], [8.859, 0.114, 4.118]], "Si": [[7.642, 5.56, 8.405], [7.333, 1.537, 7.022], [1.002, 8.42, 6.312], [7.311, 1.501, 0.04], [1.174, 3.881, 4.048], [8.26, 8.387, 8.059], [3.644, 1.002, 1.697], [9.383, 9.406, 0.823], [4.162, 6.864, 1.023], [0.696, 4.288, 8.569], [7.216, 6.908, 4.004], [3.87, 8.359, 6.744], [7.239, 7.176, 0.814], [4.454, 2.762, 6.702], [6.272, 2.113, 2.712], [5.072, 9.103, 9.532]]}}, "run_times": ["a learned potential's quench at 7 K/ps in LAMMPS, 4 melts to a run, 4 runs (400 atoms): 4,741 to 4,844 s each on 4 vCPUs (AMD EPYC).", "a learned potential's quench of 6 small cells in LAMMPS (82 atoms): 257 s on 4 vCPUs (AMD EPYC).", "r²SCAN relaxation, 6 runs (77 to 82 atoms): 22 to 38 s each on 16 vCPUs (AMD EPYC).", "r²SCAN single point, 6 runs (77 to 82 atoms): 5 to 7 s each on 16 vCPUs (AMD EPYC).", "HSE06 single point, 6 runs (77 to 82 atoms): 29 to 131 s each on 16 vCPUs (AMD EPYC, Intel Xeon)."]}